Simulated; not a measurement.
{"material": "P4₁2₁2 SiO₂(101) on P4₂/mbc SeO₂(100)", "family": "junctions of semiconductors and insulators", "design": {"substrate": "SeO2", "film": "SiO2 P4_12_12", "fit": 1}, "method": "One abrupt interface between two stoichiometric slabs in vacuum, at 0 K, with the film strained to the substrate. Indices are on the axes of each space group's standard setting. Each crystal was relaxed beforehand in r²SCAN+rVV10 in VASP. The learned potential PET-MAD ranked its faces and endings, and with D3 chose the arrangement, and but for magnetic metals and some other magnets set the film's thinning and inner displacements and each slab's far face, which DFT holds as they are. r²SCAN+rVV10 in our DFT code (PAW, 480 eV, dipole correction) relaxed up to 6 Å on each side of the interface, and the same atoms of each slab alone, for up to three pairs of endings. The values are those of the pair with the highest work of separation less the cost of its two cuts, which is the potential's less what the bare slabs gain in DFT. Band edges are those of the unstrained bulk crystals in HSE06, plus any spin–orbit shift from r²SCAN in VASP, lined up by the atoms' potentials in each slab's middle, and followed to the interface along any field there.", "check_against_measurements": {"summary": "The valence offsets were compared with published measurements on 103 pairs, whatever face was measured, and the conduction offsets on 40, many of them derived from measured gaps. They were 0.91 and 0.93 eV off (root mean square). Half of the valence offsets were within 0.38 eV, but 19 missed by over 1 eV, and the worst by 3.9 eV. Sorted afterwards, those with a face that is said to be made neutral by a partly filled plane, or with a warning of a field, did no better than predicting no change, and those with a gap of over 6 eV were about 1.2 eV off. The work and the dipole are unchecked. About a fifth of the library was added after this comparison: most of its magnets, ordered alloys and semimetals, every crystal of over 24 atoms, and those with Pr, Nd or a noble gas.", "properties": {"valence offset": {"bar": "missed, with a mean error in a change of 0.92 eV, against a bar of 0.35 and 1.76 for predicting no change", "least_change_taken_as_resolved": "0.95 eV"}, "conduction offset": {"bar": "missed, with a mean error in a change of 0.70 eV, against a bar of 0.35 and 1.42 for predicting no change", "least_change_taken_as_resolved": "0.95 eV"}}}, "warnings": ["Nothing tests how far the two crystals would react in time, or whether this interface could be grown. Other faces, endings or oxygen contents can give very different values."], "caution": "Some of these results are doubtful; see the notes after them.", "substrate": {"formula": "SeO2", "space_group": "P4_2/mbc", "lattice_lengths_A": [8.244, 8.244, 5.059], "face": "(100)", "cells_in_the_ending": 1, "outer_planes_before_relaxing": "O, SeO₂ at 1.6 Å, SeO at 2.1 Å, SeO at 3.1 Å", "on_the_relaxed_bare_face": "each element's outermost atom lies at a depth of 0.0 Å for O and 1.6 Å for Se", "hse06_gap_eV": 5.02, "r2scan_rvv10_gap_without_spin_orbit_coupling_eV": 4.0, "spin_orbit_coupling_included": true, "bare_ionisation_energy_eV": 9.16, "bare_electron_affinity_eV": 4.14}, "film": {"formula": "SiO2", "space_group": "P4_12_12", "lattice_lengths_A": [4.954, 4.954, 6.855], "face": "(101)", "cells_in_the_ending": 1, "outer_planes_before_relaxing": "O, SiO at 1.5 Å, SiO₂ at 2.0 Å, SiO₂ at 2.5 Å", "on_the_relaxed_bare_face": "each element's outermost atom lies at a depth of 0.0 Å for O and 1.0 Å for Si", "note": "The lattice lengths are the unstrained crystal's, and the bare levels the strained film's.", "hse06_gap_eV": 7.56, "r2scan_rvv10_gap_without_spin_orbit_coupling_eV": 6.27, "spin_orbit_coupling_included": false, "bare_ionisation_energy_eV": 11.33, "bare_electron_affinity_eV": 3.78}, "fit": "1 cell of SiO₂(101) on 1 of SeO₂(100), with [010] along [001], in 41.7 Å² and 120 atoms; the film is strained by +2.1% and −2.5% in the plane and −0.6% along its normal", "values": {"valence_offset_eV": -1.41, "conduction_offset_eV": 1.13, "work_of_separation_J_per_m2": 2.11, "shortest_distance_across_A": 1.66, "interface_dipole_eV": 0.76, "alignment": "straddling (type I), with the lower conduction edge in SeO₂ and the higher valence edge in SeO₂"}, "standard_errors": {}, "definitions": {"valence_offset_eV": "The film's valence edge less the substrate's.", "conduction_offset_eV": "The film's conduction edge less the substrate's.", "work_of_separation_J_per_m2": "The energy to part the interface into two relaxed slabs, with the film still strained.", "shortest_distance_across_A": "The shortest distance between an atom of the substrate and one of the film.", "interface_dipole_eV": "How far joining raises the film's levels against the substrate's, from where a common vacuum level puts them."}, "search": ["the learned potential PET-MAD, with D3's dispersion, relaxed 32 placings, and has a work of separation of 2.04 J/m² for this one", "SeO₂ ends, before relaxing and in one cell of its face, in O, SeO₂ at 1.6 Å, SeO at 2.1 Å, SeO at 3.1 Å", "SiO₂ ends, before relaxing and in one cell of its face, in O, SiO at 1.5 Å, SiO₂ at 2.0 Å, SiO₂ at 2.5 Å", "SiO₂ is chiral, and the search may have laid it in either hand"], "other_endings": [], "bonding": "shortest distance across 1.66 Å (Si–O, the film's atom first); contacts within 1.17 times their covalent radii and 0.7 Å of both atoms' shortest: Si–O 2.4 per nm² at 1.66 Å, O–Se 2.4 per nm² at 1.88 Å", "structure": {"cell_A": [[5.059, 0.0, 0.0], [0.0, 8.244, 0.0], [0.0, 0.0, 56.0]], "symbols": "O Se O O O Se Se O O O Se O O Se O O O Se Se O O O Se O O Se O O O Se Se O O O Se O O Se O O O Se Se O O O Se O O Se O O O Se Se O O O Se O O Si O O Si O O Si O O Si O O Si O O Si O O Si O O Si O O Si O O Si O O Si O O Si O O Si O O Si O O Si O O Si O O Si O O Si O O Si O O Si O", "substrate_atoms": 60, "positions_from_the_learned_potential_A": [[5.04, 2.52, 7.34], [5.05, 2.3, 8.91], [1.25, 0.96, 9.1], [3.79, 0.95, 9.11], [2.54, 3.68, 9.27], [2.53, 5.26, 9.63], [2.52, 1.07, 10.34], [2.51, 7.72, 10.8], [3.81, 5.26, 10.88], [1.21, 5.24, 10.84], [5.05, 6.59, 11.02], [5.06, 1.47, 11.68], [0.01, 6.76, 12.63], [5.06, 1.72, 13.29], [1.27, 3.01, 13.35], [3.79, 3.02, 13.35], [2.53, 0.5, 13.63], [2.53, 7.13, 13.92], [2.53, 3.01, 14.64], [2.53, 4.62, 14.92], [3.79, 7.11, 15.21], [1.26, 7.11, 15.21], [0.0, 5.82, 15.23], [0.0, 2.7, 15.84], [0.0, 5.54, 16.84], [0.0, 2.42, 17.45], [1.26, 1.13, 17.47], [3.79, 1.13, 17.47], [2.53, 3.62, 17.76], [2.53, 5.24, 18.04], [2.53, 1.11, 18.76], [2.53, 7.74, 19.04], [3.79, 5.25, 19.33], [1.26, 5.25, 19.33], [0.0, 6.54, 19.35], [0.0, 1.42, 19.96], [0.0, 6.83, 20.96], [0.0, 1.7, 21.58], [1.26, 2.99, 21.59], [3.79, 2.99, 21.59], [2.53, 0.5, 21.88], [2.53, 7.13, 22.16], [2.53, 3.01, 22.88], [2.55, 4.62, 23.18], [3.8, 7.13, 23.45], [1.27, 7.11, 23.48], [5.05, 5.85, 23.51], [0.28, 2.74, 24.06], [5.02, 5.62, 25.14], [4.97, 2.3, 25.61], [1.19, 0.97, 25.97], [3.77, 1.16, 25.34], [2.21, 3.68, 26.15], [2.21, 5.29, 26.32], [2.5, 1.11, 27.12], [2.72, 7.71, 27.28], [3.63, 5.29, 27.54], [1.04, 5.48, 27.72], [4.73, 6.64, 27.5], [4.59, 7.05, 29.17], [4.32, 5.09, 48.66], [4.59, 4.14, 47.49], [4.3, 2.47, 47.6], [1.1, 4.07, 46.95], [1.46, 7.85, 46.61], [5.02, 0.02, 46.76], [2.53, 0.73, 46.8], [4.04, 1.34, 46.54], [3.65, 4.49, 46.13], [1.88, 6.46, 46.09], [2.1, 4.79, 45.96], [4.17, 1.74, 44.99], [1.65, 4.45, 44.45], [4.35, 1.21, 43.46], [4.02, 7.87, 43.51], [0.83, 1.42, 43.0], [1.29, 4.98, 42.98], [4.81, 5.46, 42.89], [2.28, 6.17, 42.55], [3.82, 6.65, 42.46], [3.36, 1.97, 42.45], [1.49, 3.76, 41.96], [1.83, 2.18, 41.99], [4.16, 7.18, 40.97], [1.63, 1.62, 40.48], [4.36, 6.62, 39.47], [4.02, 5.05, 39.5], [0.83, 6.83, 39.01], [1.29, 2.15, 38.99], [4.81, 2.63, 38.9], [2.28, 3.35, 38.56], [3.82, 3.83, 38.47], [3.36, 7.39, 38.46], [1.49, 0.93, 37.97], [1.83, 7.6, 37.99], [4.16, 4.35, 36.98], [1.63, 7.04, 36.49], [4.36, 3.79, 35.48], [4.02, 2.22, 35.51], [0.83, 4.0, 35.02], [1.29, 7.57, 35.0], [4.81, 8.05, 34.91], [2.28, 0.52, 34.57], [3.82, 1.0, 34.48], [3.36, 4.56, 34.46], [1.49, 6.34, 33.97], [1.83, 4.77, 34.0], [4.07, 1.51, 32.97], [1.74, 4.19, 32.5], [4.34, 0.85, 31.52], [4.21, 7.48, 31.66], [0.79, 1.23, 31.13], [1.51, 4.65, 30.97], [5.02, 5.09, 30.85], [2.51, 5.85, 30.54], [4.05, 6.32, 30.56], [3.31, 1.36, 30.39], [1.77, 3.41, 29.98], [1.79, 1.8, 30.01], [1.31, 1.23, 28.57]], "relaxed_positions_A": [[5.04, 2.52, 7.34], [5.05, 2.3, 8.91], [1.25, 0.96, 9.1], [3.79, 0.95, 9.11], [2.54, 3.68, 9.27], [2.53, 5.26, 9.63], [2.52, 1.07, 10.34], [2.51, 7.72, 10.8], [3.81, 5.26, 10.88], [1.21, 5.24, 10.84], [5.05, 6.59, 11.02], [5.06, 1.47, 11.68], [0.01, 6.76, 12.63], [5.06, 1.72, 13.29], [1.27, 3.01, 13.35], [3.79, 3.02, 13.35], [2.53, 0.5, 13.63], [2.53, 7.13, 13.92], [2.53, 3.01, 14.64], [2.53, 4.62, 14.92], [3.79, 7.11, 15.21], [1.26, 7.11, 15.21], [0.0, 5.82, 15.23], [0.0, 2.7, 15.84], [0.0, 5.54, 16.84], [0.0, 2.42, 17.45], [1.26, 1.13, 17.47], [3.79, 1.13, 17.47], [2.53, 3.62, 17.76], [2.53, 5.24, 18.04], [2.53, 1.11, 18.76], [2.53, 7.74, 19.04], [3.79, 5.25, 19.33], [1.26, 5.25, 19.33], [0.0, 6.54, 19.35], [0.0, 1.42, 19.96], [0.0, 6.83, 20.96], [0.0, 1.7, 21.58], [1.26, 2.99, 21.59], [3.79, 2.99, 21.59], [2.53, 0.5, 21.88], [2.53, 7.13, 22.16], [2.53, 3.01, 22.88], [2.56, 4.62, 23.19], [3.8, 7.12, 23.45], [1.27, 7.11, 23.47], [5.05, 5.85, 23.5], [0.28, 2.75, 24.06], [5.02, 5.61, 25.14], [4.97, 2.32, 25.6], [1.18, 0.98, 25.96], [3.77, 1.18, 25.33], [2.2, 3.68, 26.17], [2.2, 5.28, 26.33], [2.5, 1.12, 27.11], [2.73, 7.72, 27.26], [3.63, 5.3, 27.52], [1.04, 5.48, 27.72], [4.73, 6.65, 27.49], [4.59, 7.05, 29.16], [4.32, 5.09, 48.65], [4.59, 4.14, 47.47], [4.3, 2.48, 47.59], [1.1, 4.08, 46.93], [1.46, 7.85, 46.59], [5.02, 0.02, 46.75], [2.53, 0.73, 46.79], [4.04, 1.35, 46.53], [3.65, 4.5, 46.12], [1.88, 6.46, 46.08], [2.1, 4.79, 45.94], [4.17, 1.74, 44.97], [1.65, 4.46, 44.43], [4.35, 1.21, 43.45], [4.02, 7.88, 43.5], [0.83, 1.42, 42.98], [1.29, 4.98, 42.97], [4.82, 5.46, 42.88], [2.28, 6.18, 42.54], [3.82, 6.66, 42.45], [3.36, 1.97, 42.43], [1.49, 3.76, 41.94], [1.83, 2.18, 41.97], [4.16, 7.18, 40.96], [1.63, 1.63, 40.47], [4.36, 6.63, 39.46], [4.02, 5.05, 39.48], [0.83, 6.84, 38.99], [1.29, 2.15, 38.98], [4.82, 2.63, 38.89], [2.28, 3.35, 38.54], [3.82, 3.83, 38.46], [3.36, 7.39, 38.44], [1.49, 0.93, 37.95], [1.83, 7.6, 37.98], [4.16, 4.36, 36.96], [1.63, 7.04, 36.48], [4.36, 3.8, 35.46], [4.02, 2.22, 35.49], [0.83, 4.01, 35.0], [1.29, 7.57, 34.99], [4.82, 8.05, 34.9], [2.28, 0.52, 34.55], [3.82, 1.0, 34.46], [3.36, 4.56, 34.45], [1.48, 6.34, 33.95], [1.83, 4.77, 33.98], [4.07, 1.52, 32.95], [1.74, 4.19, 32.48], [4.34, 0.85, 31.51], [4.2, 7.49, 31.65], [0.8, 1.22, 31.12], [1.51, 4.64, 30.95], [5.01, 5.08, 30.85], [2.5, 5.85, 30.52], [4.04, 6.32, 30.55], [3.31, 1.37, 30.38], [1.76, 3.41, 29.97], [1.79, 1.79, 29.99], [1.31, 1.22, 28.56]], "largest_force_eV_per_A": 0.029}, "notes_on_the_results": {"warnings": ["Alone, the slab of SiO₂ has states deep in its gap, as a face that isn't fully reconstructed does. Its bare levels, the dipole and the work may therefore be far from a real surface's, and so may the line-up where the crystals hardly bond."]}, "run_times": ["structure search with the learned potential PET-MAD and D3 (120 atoms): 317 s on 16 vCPUs (Intel Xeon).", "r²SCAN+rVV10 potentials and edges of a bulk crystal in our DFT code, 2 runs (12 to 24 atoms): 4 to 6 s each on 16 vCPUs (AMD EPYC).", "HSE06 band edges of a bulk crystal in our DFT code, 2 runs (12 to 24 atoms): 8 to 14 s each on 16 vCPUs (AMD EPYC).", "r²SCAN+rVV10 relaxation of a slab in our DFT code, 3 runs (60 to 120 atoms): 66 to 145 s each on 16 vCPUs (AMD EPYC).", "r²SCAN+rVV10 single point of a slab in our DFT code, 3 runs (60 to 120 atoms): 34 to 120 s each on 16 vCPUs (AMD EPYC, Intel Xeon)."]}